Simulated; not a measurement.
{"series": "Adsorption of the methylsilanes on hydroxylated monoclinic ZrO₂(-111), with 4.5 bridging OH per nm²", "what_changes": "the number of methyl groups", "about": "These values are gathered from the members' own records, and the series may have further members that aren't given here. A pair of members is compared in the methods that have both. The methods disagree on it if two put it in opposite orders, each by more than any stated margin, and it's otherwise too close to tell if one is within that margin. Signs are counted likewise. A percentage is null where the mean size is within the margin. Agreement between methods doesn't show that they're right.", "quantities": [{"quantity": "adsorption energy, in eV", "methods_and_checks": ["Plane-wave PAW DFT, with one adsorbate in a periodic slab's cell. A learned potential proposed the poses, r²SCAN+rVV10 relaxed the best, and the other functionals took its lowest structure, which they relaxed again on metals and left as it was elsewhere, so another form may be lower in them. Each value is for the lowest structure found in which the adsorbate stays whole, counted from the clean slab and the free adsorbate, and is negative for binding. A member that reacted in every start, or in effect in its lowest structure, is missing. Reactions weren't searched for and no barrier was calculated, so a member with no remark on a lower product may be only metastable too. Members can also differ in their cell, as each one's coverage shows, and unlike surfaces in their slab's thickness and in how fully they're ended."], "members": [{"member": "SiH4", "note": "0.8 per nm²; H bonded to the surface's Zr at 2.04 Å, with 1 Zr–O bond of the slab opened; its class is unchecked against measurements", "r²SCAN+rVV10": -0.84, "rev-vdW-DF2": -0.53, "RPBE-D3": -0.41, "HSE06-D3": -1.15, "ωB97M-V": -0.77}, {"member": "SiHMe3", "note": "0.8 per nm²; H bonded to the surface's Zr at 2.26 Å; its class is unchecked against measurements", "r²SCAN+rVV10": -0.7, "rev-vdW-DF2": -0.6, "RPBE-D3": -0.69, "HSE06-D3": -0.87, "ωB97M-V": -0.75}, {"member": "SiMe4", "note": "0.8 per nm²; no bond to the surface; its class is unchecked against measurements", "r²SCAN+rVV10": -0.6, "rev-vdW-DF2": -0.48, "RPBE-D3": -0.62, "HSE06-D3": -0.76, "ωB97M-V": -0.66}], "agreement": {"margin": 0.05, "all methods": {"on_each_member's_sign": {"agree": 3, "disagree": 0}, "on_each_pair's_order": {"agree": 1, "disagree": 2}}, "rev-vdW-DF2 against r²SCAN+rVV10": {"on_each_member's_sign": {"agree": 3, "disagree": 0}, "on_each_pair's_order": {"agree": 1, "disagree": 1, "too_close_to_tell": 1}, "mean_difference": 0.177, "mean_absolute_difference_as_percent_of_the_mean_size": 24.8, "mean_absolute_difference_in_changes_between_members_as_percent_of_their_mean_size": 87.5}, "RPBE-D3 against r²SCAN+rVV10": {"on_each_member's_sign": {"agree": 3, "disagree": 0}, "on_each_pair's_order": {"agree": 1, "disagree": 2}, "mean_difference": 0.14, "mean_absolute_difference_as_percent_of_the_mean_size": 21.5, "mean_absolute_difference_in_changes_between_members_as_percent_of_their_mean_size": 187.5}, "HSE06-D3 against r²SCAN+rVV10": {"on_each_member's_sign": {"agree": 3, "disagree": 0}, "on_each_pair's_order": {"agree": 3, "disagree": 0}, "mean_difference": -0.213, "mean_absolute_difference_as_percent_of_the_mean_size": 29.9, "mean_absolute_difference_in_changes_between_members_as_percent_of_their_mean_size": 62.5}, "ωB97M-V against r²SCAN+rVV10": {"on_each_member's_sign": {"agree": 3, "disagree": 0}, "on_each_pair's_order": {"agree": 2, "disagree": 0, "too_close_to_tell": 1}, "mean_difference": -0.0133, "mean_absolute_difference_as_percent_of_the_mean_size": 8.4, "mean_absolute_difference_in_changes_between_members_as_percent_of_their_mean_size": 54.2}}}]}